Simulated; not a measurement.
{"material": "I4/mcm CuAl₂(110) on F-43m SiC(110)", "family": "metals on semiconductors and insulators", "design": {"substrate": "SiC", "film": "CuAl2", "fit": 1}, "method": "One abrupt interface between two stoichiometric slabs in vacuum, at 0 K, with the film strained to the substrate. Each crystal was relaxed beforehand in r²SCAN+rVV10 in VASP. The learned potential PET-MAD ranked its faces and endings, and with D3 chose the arrangement, and but for a ferromagnet set the film's thinning and inner displacements and each slab's far face, which DFT holds as they are. r²SCAN+rVV10 in our DFT code (PAW, 480 eV, dipole correction) relaxed up to 6 Å on each side of the interface, and the same atoms of each slab alone, for up to three pairs of endings. The values are those of the pair with the highest work of separation less what its two cuts cost in the potential. Band edges are those of the unstrained bulk crystals in HSE06, plus any spin–orbit shift from r²SCAN in VASP, lined up by the atoms' potentials in each slab's middle, and followed to the interface along any field there.", "check_against_measurements": {"summary": "The barriers were compared with published measurements on 249 pairs, whatever face was measured and with a pair's two barriers related by its measured gap, and were 0.45 eV off for electrons and 0.53 for holes (root mean square), with the largest misses on wide gaps. Their differences between two substrates under one metal beat predicting none, though for electrons only narrowly without the gaps of over 5 eV, but those between two metals on one substrate didn't: they were 0.44 eV off against 0.38, though 70% of those measured at 0.2 eV or more had the right sign. The works were compared with those of 62 pairs, mostly from liquid drops on ceramics or glass and then raised by 28% (the median by which the solid metals' calculated surface energies exceed their liquids' measured surface tensions), and were 0.76 J/m² too high on average, most of all on nitrides, SiC and diamond, and their differences were worse than predicting none (1.04 against 0.54 J/m²). The dipole is unchecked. Where two metals' barriers were calculated to differ by 0.65 eV or more, the measured difference was typically a third of that, so a ranking of metals is the calculation's, and may not hold in real contacts. The 25 electron barriers that were calculated at 0.6 eV or less, with 1.5 eV or more for holes, were 0.5 eV too low on average. About a fifth of the library was added after this comparison: most of its magnets, ordered alloys and semimetals, every crystal of over 24 atoms, and those with Pr, Nd or a noble gas. Eleven electron barriers with those metals, seven of them Cr's, were then 0.77 eV off, or 0.43 without Cr on BN, which was 2.2 eV too low. Three more were stopped unfinished.", "properties": {"electron barrier": {"bar": "missed, with an error in a change of substrate of 0.63 eV, against a bar of 0.40 and 1.31 for predicting no change", "least_change_taken_as_resolved": "0.65 eV"}, "hole barrier": {"bar": "missed, with an error in a change of substrate of 0.80 eV, against a bar of 0.40 and 1.71 for predicting no change", "least_change_taken_as_resolved": "0.8 eV"}}, "failed": {"a barrier's change between two metals on one substrate": "an error of 0.44 eV, against a bar of 0.40 and 0.38 for predicting no change", "work of separation": "an error in a change of 1.04 J/m², against a bar of 0.45 and 0.54 for predicting no change"}}, "known_limit": "Against measurements of liquid metals on crystals with a gap, this method's works of separation did worse than predicting no change. They are those of ideal, clean faces, and can be many times the measured ones, above all on diamond, SiC and nitrides. Where a line on other endings gives only their values, their warnings weren't printed. Such an ending may have a field, charge in its bands, next to no gap or rearranged atoms, as about half of those in a test of junctions did. Our DFT code often warns that a k-mesh, which is shifted off Γ, lacks the crystal's symmetry. For 107 bulk crystals with that warning, the HSE06 gaps were within 0.1 eV of VASP's. Its effect on the slabs is untested.", "warnings": ["Nothing tests whether the two crystals would react, or whether this interface could be grown. Other faces, endings or oxygen contents can give very different values."], "caution": "Some of these results are doubtful; see the notes after them.", "substrate": {"formula": "SiC", "space_group": "F-43m", "lattice_lengths_A": [4.35, 4.35, 4.35], "face": "(110)", "cells_in_the_ending": 1, "outer_planes_before_relaxing": "SiC, SiC at 1.5 Å", "hse06_gap_eV": 2.22, "spin_orbit_coupling_included": false, "bare_ionisation_energy_eV": 6.72, "bare_electron_affinity_eV": 4.49}, "film": {"formula": "CuAl2", "space_group": "I4/mcm", "lattice_lengths_A": [5.99, 5.99, 4.791], "face": "(110)", "cells_in_the_ending": 1, "outer_planes_before_relaxing": "Al₂, Al at 1.3 Å, Cu₂ at 2.1 Å, Al at 2.9 Å", "bare_work_function_eV": 4.51}, "fit": "4 cells of CuAl₂(110) on 6 of SiC(110), with [1-10] along [001], in 80.3 Å² and 216 atoms; the film is strained by +2.7% and −3.7% in the plane and +0.4% along its normal", "values": {"electron_barrier_eV": 0.52, "hole_barrier_eV": 1.71, "work_of_separation_J_per_m2": 2.65, "shortest_distance_across_A": 1.97, "interface_dipole_eV": -0.5}, "standard_errors": {"work_of_separation_J_per_m2": 0.01, "electron_barrier_eV": 0.1, "hole_barrier_eV": 0.1, "interface_dipole_eV": 0.16, "shortest_distance_across_A": 0.01}, "definitions": {"electron_barrier_eV": "The substrate's conduction edge less the Fermi level.", "hole_barrier_eV": "The Fermi level less the substrate's valence edge.", "work_of_separation_J_per_m2": "The energy to part the interface into two relaxed slabs, with the film still strained.", "shortest_distance_across_A": "The shortest distance between an atom of the substrate and one of the film.", "interface_dipole_eV": "How far joining raises the film's levels against the substrate's, from where a common vacuum level puts them.", "standard_errors": "Rough allowances for tied endings, a field in a slab or charge in r²SCAN's bands. They aren't statistical, and leave out the method's own error."}, "search": ["the learned potential PET-MAD, with D3's dispersion, relaxed 32 placings of 2 pairs of endings, and has a work of separation of 2.84 J/m² for this one", "SiC ends, before relaxing and in one cell of its face, in SiC, SiC at 1.5 Å", "CuAl₂ ends, before relaxing and in one cell of its face, in Al₂, Al at 1.3 Å, Cu₂ at 2.1 Å, Al at 2.9 Å"], "other_endings": ["in the same DFT with CuAl₂ ending in Al, Cu₂ at 0.8 Å, Al at 1.5 Å, Al₂ at 2.9 Å, which ranks 0.02 J/m² behind: electron barrier 0.71 eV, hole barrier 1.51 eV, dipole −0.82 eV and work of separation 2.64 J/m²", "another pair of endings ties with the first, in this ranking or in the potential's alone, so its values could have come first"], "bonding": "shortest distance across 1.97 Å (Al–C, the film's atom first); contacts within 1.17 times their covalent radii and 0.7 Å of both atoms' shortest: Al–C 7.5 per nm² at 1.97–2.02 Å, Al–Si 2.5 per nm² at 2.48 Å", "structure": {"cell_A": [[0.0, 8.701, 0.0], [-9.228, 0.0, 0.0], [0.0, 0.0, 43.2]], "symbols": "Si C Si C Si C Si C Si C Si C Si C Si C Si C Si C Si C Si C Si C Si C Si C Si C Si C Si C Si C Si C Si C Si C Si C Si C Si C Si C Si C Si C Si C Si C Si C Si C Si C Si C Si C Si C Si C Si C Si C Si C Si C Si C Si C Si C Si C Si C Si C Si C Si C Si C Si C Si C Si C Si C Si C Si C Si C Si C Si C Si C Si C Si C Si C Si C Si C Si C Si C Si C Si C Si C Si C Si C Al Cu Cu Al Al Al Al Cu Cu Al Al Al Al Cu Cu Al Al Al Al Cu Cu Al Al Al Al Cu Cu Al Al Al Al Cu Cu Al Al Al Al Cu Cu Al Al Al Al Cu Cu Al Al Al Al Cu Cu Al Al Al Al Cu Cu Al Al Al Al Cu Cu Al Al Al Al Cu Cu Al Al Al", "substrate_atoms": 144, "positions_from_the_learned_potential_A": [[-4.62, 1.95, 6.98], [-6.15, 1.13, 6.74], [-6.15, 0.0, 8.21], [-4.62, 3.29, 8.25], [-4.62, 2.17, 9.82], [-6.15, 1.08, 9.79], [-6.15, 0.0, 11.33], [-4.62, 3.27, 11.34], [-4.61, 2.18, 12.87], [-6.15, 1.09, 12.87], [-6.15, 0.0, 14.41], [-4.61, 3.26, 14.41], [-4.61, 2.18, 15.95], [-6.15, 1.09, 15.95], [-6.15, 0.0, 17.49], [-4.61, 3.26, 17.49], [-4.61, 2.18, 19.02], [-6.15, 1.09, 19.02], [-6.15, 8.7, 20.55], [-4.61, 3.27, 20.56], [-4.61, 2.2, 22.1], [-6.14, 1.11, 22.09], [-6.11, 8.65, 23.55], [-4.62, 3.29, 23.65], [-4.62, 6.3, 6.98], [-6.15, 5.48, 6.74], [-6.15, 4.35, 8.21], [-4.62, 7.64, 8.25], [-4.62, 6.52, 9.82], [-6.15, 5.43, 9.79], [-6.15, 4.35, 11.33], [-4.62, 7.62, 11.34], [-4.61, 6.53, 12.87], [-6.15, 5.44, 12.87], [-6.15, 4.35, 14.41], [-4.61, 7.61, 14.41], [-4.61, 6.53, 15.95], [-6.15, 5.44, 15.95], [-6.15, 4.35, 17.49], [-4.61, 7.61, 17.49], [-4.62, 6.52, 19.02], [-6.15, 5.44, 19.03], [-6.15, 4.34, 20.56], [-4.62, 7.61, 20.55], [-4.61, 6.52, 22.09], [-6.15, 5.43, 22.11], [-6.19, 4.31, 23.66], [-4.57, 7.61, 23.62], [-1.54, 1.95, 6.98], [-3.08, 1.13, 6.74], [-3.08, 0.0, 8.21], [-1.54, 3.29, 8.25], [-1.54, 2.17, 9.82], [-3.08, 1.08, 9.79], [-3.08, 0.0, 11.33], [-1.54, 3.27, 11.34], [-1.54, 2.18, 12.87], [-3.08, 1.09, 12.87], [-3.08, 0.0, 14.41], [-1.54, 3.26, 14.41], [-1.54, 2.18, 15.95], [-3.08, 1.09, 15.95], [-3.08, 0.0, 17.49], [-1.54, 3.26, 17.49], [-1.54, 2.17, 19.02], [-3.08, 1.09, 19.02], [-3.08, 8.7, 20.55], [-1.53, 3.26, 20.55], [-1.55, 2.17, 22.09], [-3.09, 1.1, 22.08], [-3.07, 0.03, 23.63], [-1.58, 3.26, 23.62], [-1.54, 6.3, 6.98], [-3.08, 5.48, 6.74], [-3.08, 4.35, 8.21], [-1.54, 7.64, 8.25], [-1.54, 6.52, 9.82], [-3.08, 5.43, 9.79], [-3.08, 4.35, 11.33], [-1.54, 7.62, 11.34], [-1.54, 6.53, 12.87], [-3.08, 5.44, 12.87], [-3.08, 4.35, 14.41], [-1.54, 7.61, 14.41], [-1.54, 6.53, 15.95], [-3.08, 5.44, 15.95], [-3.08, 4.35, 17.49], [-1.54, 7.61, 17.49], [-1.54, 6.53, 19.02], [-3.07, 5.44, 19.02], [-3.07, 4.35, 20.55], [-1.54, 7.62, 20.56], [-1.54, 6.55, 22.1], [-3.07, 5.45, 22.08], [-3.09, 4.38, 23.63], [-1.53, 7.64, 23.65], [-7.69, 1.95, 6.98], [-0.0, 1.13, 6.74], [-0.0, 0.0, 8.21], [-7.69, 3.29, 8.25], [-7.69, 2.17, 9.82], [-0.0, 1.08, 9.79], [-0.0, 0.0, 11.33], [-7.69, 3.27, 11.34], [-7.69, 2.18, 12.87], [0.0, 1.09, 12.87], [-9.23, 0.0, 14.41], [-7.69, 3.26, 14.41], [-7.69, 2.18, 15.95], [-9.23, 1.09, 15.95], [-9.23, 0.0, 17.49], [-7.69, 3.26, 17.49], [-7.69, 2.17, 19.02], [-9.23, 1.09, 19.03], [-0.0, 8.69, 20.56], [-7.69, 3.26, 20.55], [-7.69, 2.17, 22.08], [-0.0, 1.08, 22.11], [-9.2, 8.66, 23.66], [-7.73, 3.25, 23.59], [-7.69, 6.3, 6.98], [-0.0, 5.48, 6.74], [-0.0, 4.35, 8.21], [-7.69, 7.64, 8.25], [-7.69, 6.52, 9.82], [-0.0, 5.43, 9.79], [-0.0, 4.35, 11.33], [-7.69, 7.62, 11.34], [-7.69, 6.53, 12.87], [0.0, 5.44, 12.87], [-9.23, 4.35, 14.41], [-7.69, 7.61, 14.41], [-7.69, 6.53, 15.95], [-9.23, 5.44, 15.95], [-9.23, 4.35, 17.49], [-7.69, 7.61, 17.49], [-7.69, 6.53, 19.02], [-0.0, 5.44, 19.02], [-0.0, 4.35, 20.55], [-7.69, 7.61, 20.55], [-7.69, 6.52, 22.08], [-0.01, 5.46, 22.09], [-0.04, 4.3, 23.55], [-7.65, 7.6, 23.6], [-4.23, 4.44, 36.46], [-3.08, 6.61, 35.96], [-5.39, 6.61, 35.96], [-1.93, 4.44, 35.22], [-4.23, 5.8, 33.85], [-4.23, 3.08, 33.85], [-1.93, 4.44, 32.51], [-5.39, 6.61, 31.75], [-3.08, 6.61, 31.75], [-4.23, 4.44, 30.97], [-1.96, 5.8, 29.62], [-1.91, 3.04, 29.6], [-4.32, 4.49, 28.31], [-3.15, 6.6, 27.37], [-5.49, 6.69, 27.26], [-2.03, 4.43, 27.13], [-4.37, 6.3, 25.15], [-4.43, 2.1, 25.22], [-6.54, 0.09, 36.46], [-5.39, 2.26, 35.96], [-7.69, 2.26, 35.96], [-4.24, 0.09, 35.22], [-6.54, 1.45, 33.85], [-6.54, 7.43, 33.85], [-4.23, 0.08, 32.51], [-7.7, 2.26, 31.75], [-5.39, 2.26, 31.75], [-6.54, 0.09, 30.97], [-4.2, 1.45, 29.63], [-4.25, 7.39, 29.61], [-6.61, 8.66, 28.47], [-5.33, 2.31, 27.5], [-7.62, 2.12, 27.5], [-4.15, 0.08, 27.15], [-6.41, 0.5, 25.97], [-7.06, 6.46, 25.12], [-8.85, 4.44, 36.46], [-7.69, 6.61, 35.96], [-0.77, 6.61, 35.96], [-6.54, 4.44, 35.22], [-8.85, 5.8, 33.85], [-8.85, 3.08, 33.85], [-6.54, 4.44, 32.51], [-0.77, 6.61, 31.75], [-7.7, 6.61, 31.75], [-8.85, 4.44, 30.97], [-6.54, 5.8, 29.6], [-6.52, 3.05, 29.63], [-8.8, 4.32, 28.47], [-7.77, 6.47, 27.5], [-0.83, 6.66, 27.49], [-6.47, 4.36, 26.75], [-8.98, 4.85, 25.96], [-8.32, 2.11, 25.11], [-1.93, 0.09, 36.46], [-0.77, 2.26, 35.96], [-3.08, 2.26, 35.96], [-8.85, 0.09, 35.22], [-1.93, 1.45, 33.85], [-1.93, 7.43, 33.85], [-8.85, 0.08, 32.51], [-3.08, 2.26, 31.75], [-0.77, 2.26, 31.75], [-1.93, 0.09, 30.97], [-8.85, 1.45, 29.6], [-8.88, 7.4, 29.63], [-1.84, 0.14, 28.31], [-0.67, 2.34, 27.26], [-3.01, 2.25, 27.37], [-8.92, 0.01, 26.73], [-1.79, 1.95, 25.15], [-1.73, 6.46, 25.21]], "relaxed_positions_A": [[-4.62, 1.95, 6.98], [-6.15, 1.13, 6.74], [-6.15, 0.0, 8.21], [-4.62, 3.29, 8.25], [-4.62, 2.17, 9.82], [-6.15, 1.08, 9.79], [-6.15, 0.0, 11.33], [-4.62, 3.27, 11.34], [-4.61, 2.18, 12.87], [-6.15, 1.09, 12.87], [-6.15, 0.0, 14.41], [-4.61, 3.26, 14.41], [-4.61, 2.18, 15.95], [-6.15, 1.09, 15.95], [-6.15, 0.0, 17.49], [-4.61, 3.26, 17.49], [-4.61, 2.17, 19.03], [-6.15, 1.09, 19.03], [-6.15, 8.69, 20.56], [-4.61, 3.26, 20.57], [-4.61, 2.19, 22.11], [-6.14, 1.09, 22.11], [-6.12, 8.63, 23.59], [-4.63, 3.28, 23.67], [-4.62, 6.3, 6.98], [-6.15, 5.48, 6.74], [-6.15, 4.35, 8.21], [-4.62, 7.64, 8.25], [-4.62, 6.52, 9.82], [-6.15, 5.43, 9.79], [-6.15, 4.35, 11.33], [-4.62, 7.62, 11.34], [-4.61, 6.53, 12.87], [-6.15, 5.44, 12.87], [-6.15, 4.35, 14.41], [-4.61, 7.61, 14.41], [-4.61, 6.53, 15.95], [-6.15, 5.44, 15.95], [-6.15, 4.35, 17.49], [-4.61, 7.61, 17.49], [-4.62, 6.52, 19.02], [-6.15, 5.43, 19.03], [-6.15, 4.34, 20.57], [-4.62, 7.6, 20.55], [-4.61, 6.51, 22.09], [-6.15, 5.41, 22.12], [-6.21, 4.29, 23.68], [-4.56, 7.6, 23.61], [-1.54, 1.95, 6.98], [-3.08, 1.13, 6.74], [-3.08, 0.0, 8.21], [-1.54, 3.29, 8.25], [-1.54, 2.17, 9.82], [-3.08, 1.08, 9.79], [-3.08, 0.0, 11.33], [-1.54, 3.27, 11.34], [-1.54, 2.18, 12.87], [-3.08, 1.09, 12.87], [-3.08, 0.0, 14.41], [-1.54, 3.26, 14.41], [-1.54, 2.18, 15.95], [-3.08, 1.09, 15.95], [-3.08, 0.0, 17.49], [-1.54, 3.26, 17.49], [-1.54, 2.17, 19.02], [-3.08, 1.08, 19.02], [-3.08, 8.69, 20.56], [-1.53, 3.25, 20.55], [-1.55, 2.16, 22.09], [-3.08, 1.09, 22.08], [-3.06, 0.03, 23.65], [-1.59, 3.25, 23.61], [-1.54, 6.3, 6.98], [-3.08, 5.48, 6.74], [-3.08, 4.35, 8.21], [-1.54, 7.64, 8.25], [-1.54, 6.52, 9.82], [-3.08, 5.43, 9.79], [-3.08, 4.35, 11.33], [-1.54, 7.62, 11.34], [-1.54, 6.53, 12.87], [-3.08, 5.44, 12.87], [-3.08, 4.35, 14.41], [-1.54, 7.61, 14.41], [-1.54, 6.53, 15.95], [-3.08, 5.44, 15.95], [-3.08, 4.35, 17.49], [-1.54, 7.61, 17.49], [-1.54, 6.52, 19.03], [-3.08, 5.43, 19.02], [-3.07, 4.34, 20.56], [-1.54, 7.61, 20.57], [-1.54, 6.54, 22.11], [-3.07, 5.44, 22.08], [-3.09, 4.38, 23.65], [-1.52, 7.63, 23.67], [-7.69, 1.95, 6.98], [-0.0, 1.13, 6.74], [-0.0, 0.0, 8.21], [-7.69, 3.29, 8.25], [-7.69, 2.17, 9.82], [-0.0, 1.08, 9.79], [-0.0, 0.0, 11.33], [-7.69, 3.27, 11.34], [-7.69, 2.18, 12.87], [0.0, 1.09, 12.87], [-9.23, 0.0, 14.41], [-7.69, 3.26, 14.41], [-7.69, 2.18, 15.95], [-9.23, 1.09, 15.95], [-9.23, 0.0, 17.49], [-7.69, 3.26, 17.49], [-7.69, 2.17, 19.02], [-9.23, 1.08, 19.03], [-0.0, 8.69, 20.57], [-7.69, 3.25, 20.56], [-7.69, 2.14, 22.09], [-0.0, 1.06, 22.12], [-9.17, 8.64, 23.68], [-7.73, 3.21, 23.61], [-7.69, 6.3, 6.98], [-0.0, 5.48, 6.74], [-0.0, 4.35, 8.21], [-7.69, 7.64, 8.25], [-7.69, 6.52, 9.82], [-0.0, 5.43, 9.79], [-0.0, 4.35, 11.33], [-7.69, 7.62, 11.34], [-7.69, 6.53, 12.87], [0.0, 5.44, 12.87], [-9.23, 4.35, 14.41], [-7.69, 7.61, 14.41], [-7.69, 6.53, 15.95], [-9.23, 5.44, 15.95], [-9.23, 4.35, 17.49], [-7.69, 7.61, 17.49], [-7.69, 6.52, 19.02], [0.0, 5.44, 19.03], [-0.0, 4.34, 20.56], [-7.69, 7.6, 20.56], [-7.69, 6.5, 22.09], [-0.01, 5.44, 22.11], [-0.04, 4.28, 23.59], [-7.65, 7.56, 23.61], [-4.24, 4.57, 36.55], [-3.08, 6.74, 36.05], [-5.39, 6.74, 36.05], [-1.93, 4.56, 35.31], [-4.23, 5.92, 33.95], [-4.23, 3.21, 33.94], [-1.93, 4.56, 32.6], [-5.39, 6.74, 31.85], [-3.08, 6.74, 31.85], [-4.24, 4.56, 31.07], [-1.96, 5.9, 29.72], [-1.93, 3.16, 29.69], [-4.29, 4.58, 28.42], [-3.15, 6.72, 27.45], [-5.5, 6.83, 27.31], [-2.04, 4.55, 27.17], [-4.36, 6.37, 25.2], [-4.39, 2.14, 25.27], [-6.54, 0.22, 36.55], [-5.39, 2.39, 36.05], [-7.69, 2.39, 36.05], [-4.24, 0.21, 35.31], [-6.54, 1.57, 33.95], [-6.54, 7.56, 33.94], [-4.23, 0.21, 32.6], [-7.7, 2.39, 31.85], [-5.39, 2.39, 31.85], [-6.54, 0.21, 31.07], [-4.21, 1.55, 29.72], [-4.23, 7.51, 29.69], [-6.56, 8.81, 28.55], [-5.33, 2.4, 27.56], [-7.61, 2.24, 27.56], [-4.12, 0.2, 27.17], [-6.39, 0.52, 25.99], [-7.05, 6.43, 25.14], [-8.85, 4.57, 36.55], [-7.69, 6.74, 36.05], [-0.77, 6.74, 36.05], [-6.54, 4.56, 35.31], [-8.85, 5.92, 33.95], [-8.85, 3.21, 33.94], [-6.54, 4.56, 32.6], [-0.77, 6.74, 31.85], [-7.7, 6.74, 31.85], [-8.85, 4.56, 31.07], [-6.55, 5.91, 29.69], [-6.51, 3.18, 29.71], [-8.83, 4.46, 28.55], [-7.78, 6.59, 27.56], [-0.83, 6.75, 27.56], [-6.48, 4.48, 26.9], [-9.0, 4.87, 25.99], [-8.33, 2.09, 25.15], [-1.93, 0.22, 36.55], [-0.77, 2.39, 36.05], [-3.08, 2.39, 36.05], [-8.85, 0.21, 35.31], [-1.93, 1.57, 33.95], [-1.93, 7.56, 33.94], [-8.85, 0.21, 32.6], [-3.08, 2.39, 31.85], [-0.77, 2.39, 31.85], [-1.93, 0.21, 31.07], [-8.84, 1.56, 29.69], [-8.88, 7.53, 29.71], [-1.87, 0.23, 28.42], [-0.66, 2.48, 27.31], [-3.01, 2.37, 27.45], [-8.92, 0.13, 26.88], [-1.8, 2.02, 25.2], [-1.77, 6.49, 25.27]], "largest_force_eV_per_A": 0.032}, "notes_on_the_results": {"warnings": ["Alone, the slab of SiC has states deep in its gap, as a face that isn't fully reconstructed does. Its bare levels, the dipole and the work may therefore be far from a real surface's.", "The interface has rearranged, moving an atom of Al in CuAl₂ by 1.3 Å. The work includes that, and another search could end elsewhere."]}, "run_times": ["structure search with the learned potential PET-MAD and D3 (216 atoms): 712 s on 16 vCPUs (AMD EPYC).", "r²SCAN+rVV10 potentials and edges of a bulk crystal in our DFT code (2 atoms): 6 s on 16 vCPUs (Intel Xeon).", "HSE06 band edges of a bulk crystal in our DFT code (2 atoms): 8 s on 16 vCPUs (Intel Xeon).", "r²SCAN+rVV10 relaxation of a slab in our DFT code, 5 runs (72 to 216 atoms): 28 to 408 s each on 16 vCPUs (AMD EPYC, Intel Xeon).", "r²SCAN+rVV10 single point of a slab in our DFT code, 5 runs (72 to 216 atoms): 47 to 668 s each on 16 vCPUs (AMD EPYC, Intel Xeon)."]}